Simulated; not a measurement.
{"material": "P-3m1 BaMg₂Sb₂(0001) on C2/c SnNb₂O₆(100)", "family": "junctions of semiconductors and insulators", "design": {"substrate": "SnNb2O6", "film": "BaMg2Sb2", "fit": 1}, "method": "One abrupt interface between two stoichiometric slabs in vacuum, at 0 K, with the film strained to the substrate. Indices are on the axes of each space group's standard setting. Each crystal was relaxed beforehand in r²SCAN+rVV10 in VASP. The learned potential PET-MAD ranked its faces and endings, and with D3 chose the arrangement, and but for magnetic metals and some other magnets set the film's thinning and inner displacements and each slab's far face, which DFT holds as they are. r²SCAN+rVV10 in our DFT code (PAW, 480 eV, dipole correction) relaxed up to 6 Å on each side of the interface, and the same atoms of each slab alone, for up to three pairs of endings. The values are those of the pair with the highest work of separation less the cost of its two cuts, which is the potential's less what the bare slabs gain in DFT. Band edges are those of the unstrained bulk crystals in HSE06, plus any spin–orbit shift from r²SCAN in VASP, lined up by the atoms' potentials in each slab's middle, and followed to the interface along any field there.", "check_against_measurements": {"summary": "The valence offsets were compared with published measurements on 103 pairs, whatever face was measured, and the conduction offsets on 40, many of them derived from measured gaps. They were 0.91 and 0.93 eV off (root mean square). Half of the valence offsets were within 0.38 eV, but 19 missed by over 1 eV, and the worst by 3.9 eV. Sorted afterwards, those with a face that is said to be made neutral by a partly filled plane, or with a warning of a field, did no better than predicting no change, and those with a gap of over 6 eV were about 1.2 eV off. The work and the dipole are unchecked. About a fifth of the library was added after this comparison: most of its magnets, ordered alloys and semimetals, every crystal of over 24 atoms, and those with Pr, Nd or a noble gas.", "properties": {"valence offset": {"bar": "missed, with a mean error in a change of 0.92 eV, against a bar of 0.35 and 1.76 for predicting no change", "least_change_taken_as_resolved": "0.95 eV"}, "conduction offset": {"bar": "missed, with a mean error in a change of 0.70 eV, against a bar of 0.35 and 1.42 for predicting no change", "least_change_taken_as_resolved": "0.95 eV"}}}, "known_limit": "Our DFT code often warns that a k-mesh, which is shifted off Γ, lacks the crystal's symmetry. For 107 bulk crystals with that warning, the HSE06 gaps were within 0.1 eV of VASP's. Its effect on the slabs is untested.", "warnings": ["Nothing tests how far the two crystals would react in time, or whether this interface could be grown. Other faces, endings or oxygen contents can give very different values."], "caution": "Some of these results are doubtful; see the notes after them.", "substrate": {"formula": "SnNb2O6", "space_group": "C2/c", "lattice_lengths_A": [17.081, 4.876, 5.55], "face": "(100)", "cells_in_the_ending": 1, "outer_planes_before_relaxing": "Sn, O₂ at 1.2 Å, O₂ at 2.4 Å, Nb₂ at 2.9 Å (the cut goes through a plane of Sn₂, and leaves it partly filled, with Sn)", "on_the_relaxed_bare_face": "each element's outermost atom lies at a depth of 0.0 Å for Sn, 0.8 Å for O and 2.4 Å for Nb", "hse06_gap_eV": 2.48, "r2scan_rvv10_gap_without_spin_orbit_coupling_eV": 1.91, "spin_orbit_coupling_included": true, "bare_ionisation_energy_eV": 5.57, "bare_electron_affinity_eV": 3.09}, "film": {"formula": "BaMg2Sb2", "space_group": "P-3m1", "lattice_lengths_A": [4.776, 4.776, 8.149], "face": "(0001)", "cells_in_the_ending": 1, "outer_planes_before_relaxing": "Mg, Sb at 0.9 Å", "on_the_relaxed_bare_face": "each element's outermost atom lies at a depth of 0.0 Å for Mg, 0.5 Å for Sb and 2.8 Å for Ba", "note": "The lattice lengths are the unstrained crystal's, and the bare levels the strained film's.", "hse06_gap_eV": 1.17, "r2scan_rvv10_gap_without_spin_orbit_coupling_eV": 1.16, "spin_orbit_coupling_included": true, "bare_ionisation_energy_eV": 4.31, "bare_electron_affinity_eV": 3.14}, "fit": "4 cells of BaMg₂Sb₂(0001) on 3 of SnNb₂O₆(100), with [11-20] along [010], in 81.2 Å² and 222 atoms; the film is strained by +2.1% and +0.7% in the plane and −0.8% along its normal", "values": {"valence_offset_eV": 1.57, "conduction_offset_eV": 0.25, "work_of_separation_J_per_m2": 0.64, "shortest_distance_across_A": 1.94, "interface_dipole_eV": 0.3, "alignment": "staggered (type II), with the lower conduction edge in SnNb₂O₆ and the higher valence edge in BaMg₂Sb₂"}, "standard_errors": {}, "definitions": {"valence_offset_eV": "The film's valence edge less the substrate's.", "conduction_offset_eV": "The film's conduction edge less the substrate's.", "work_of_separation_J_per_m2": "The energy to part the interface into two relaxed slabs, with the film still strained.", "shortest_distance_across_A": "The shortest distance between an atom of the substrate and one of the film.", "interface_dipole_eV": "How far joining raises the film's levels against the substrate's, from where a common vacuum level puts them."}, "search": ["the learned potential PET-MAD, with D3's dispersion, relaxed 32 placings, and has a work of separation of 0.74 J/m² for this one", "SnNb₂O₆ ends, before relaxing and in one cell of its face, in Sn, O₂ at 1.2 Å, O₂ at 2.4 Å, Nb₂ at 2.9 Å (the cut goes through a plane of Sn₂, and leaves it partly filled, with Sn)", "BaMg₂Sb₂ ends, before relaxing and in one cell of its face, in Mg, Sb at 0.9 Å"], "other_endings": [], "bonding": "shortest distance across 1.94 Å (Mg–O, the film's atom first); contacts within 1.17 times their covalent radii and 0.7 Å of both atoms' shortest: Mg–O 7.4 per nm² at 1.94–2.30 Å, Mg–Sn 2.5 per nm² at 2.79–2.88 Å, Sb–Sn 3.7 per nm² at 2.88–3.11 Å", "structure": {"cell_A": [[4.876, 0.0, 0.0], [0.0, 16.651, 0.0], [0.0, 0.0, 61.44]], "symbols": "Sn O O O O Nb Nb O O O O Nb Nb O O O O Sn Sn O O O O Nb Nb O O O O Nb Nb O O O O Sn Sn O O O O Nb Nb O O O O Nb Nb O O O O Sn Sn O O O O Nb Nb O O O O Nb Nb O O O O Sn Sn O O O O Nb Nb O O O O Nb Nb O O O O Sn Sn O O O O Nb Nb O O O O Nb Nb O O O O Sn Sn O O O O Nb Nb O O O O Nb Nb O O O O Sn Sn O O O O Nb Nb O O O O Nb Nb O O O O Sn Sn O O O O Nb Nb O O O O Nb Nb O O O O Sn Mg Sb Ba Sb Mg Mg Sb Ba Sb Mg Mg Sb Ba Sb Mg Mg Sb Ba Sb Mg Mg Sb Ba Sb Mg Mg Sb Ba Sb Mg Mg Sb Ba Sb Mg Mg Sb Ba Sb Mg Mg Sb Ba Sb Mg Mg Sb Ba Sb Mg Mg Sb Ba Sb Mg Mg Sb Ba Sb Mg", "substrate_atoms": 162, "positions_from_the_learned_potential_A": [[1.0, 0.71, 6.55], [1.97, 4.57, 7.32], [2.61, 1.7, 7.44], [0.11, 2.81, 8.49], [4.8, 5.7, 8.4], [1.27, 4.15, 8.96], [3.53, 1.46, 8.99], [2.19, 0.39, 9.89], [2.71, 3.18, 9.86], [0.25, 4.39, 10.86], [4.6, 1.6, 10.92], [1.17, 0.62, 11.76], [3.71, 3.4, 11.76], [2.24, 2.05, 12.22], [2.64, 4.83, 12.22], [0.39, 0.19, 13.42], [4.49, 2.97, 13.42], [3.74, 1.09, 14.65], [1.14, 3.86, 14.65], [4.49, 4.76, 15.89], [0.39, 1.98, 15.89], [2.64, 2.9, 17.09], [2.24, 0.12, 17.09], [3.71, 4.33, 17.55], [1.17, 1.55, 17.55], [4.57, 0.59, 18.4], [0.31, 3.37, 18.4], [2.75, 4.51, 19.45], [2.13, 1.73, 19.45], [3.61, 0.77, 20.3], [1.27, 3.55, 20.3], [4.67, 2.2, 20.76], [0.2, 4.98, 20.76], [2.83, 0.34, 21.96], [2.05, 3.12, 21.96], [1.3, 1.24, 23.19], [3.58, 4.01, 23.19], [2.05, 4.91, 24.43], [2.83, 2.13, 24.43], [0.2, 3.05, 25.63], [4.67, 0.27, 25.63], [1.3, 4.48, 26.09], [3.63, 1.74, 26.06], [2.15, 0.7, 26.95], [2.73, 3.51, 26.94], [0.33, 4.66, 28.01], [4.55, 1.96, 27.97], [1.15, 1.03, 28.74], [3.71, 3.72, 28.94], [2.22, 2.41, 29.35], [2.72, 5.23, 29.45], [0.29, 0.56, 30.29], [4.51, 3.4, 30.53], [1.32, 3.54, 31.79], [1.0, 6.26, 6.55], [1.97, 10.12, 7.32], [2.61, 7.25, 7.44], [0.11, 8.36, 8.49], [4.8, 11.25, 8.4], [1.27, 9.7, 8.96], [3.53, 7.01, 8.99], [2.19, 5.94, 9.89], [2.71, 8.73, 9.86], [0.25, 9.94, 10.86], [4.6, 7.15, 10.92], [1.17, 6.17, 11.76], [3.71, 8.95, 11.76], [2.24, 7.6, 12.22], [2.64, 10.38, 12.22], [0.39, 5.74, 13.42], [4.49, 8.52, 13.42], [3.74, 6.64, 14.65], [1.14, 9.41, 14.65], [4.49, 10.31, 15.89], [0.39, 7.53, 15.89], [2.64, 8.45, 17.09], [2.24, 5.67, 17.09], [3.71, 9.88, 17.55], [1.17, 7.1, 17.55], [4.57, 6.14, 18.4], [0.31, 8.92, 18.4], [2.75, 10.06, 19.45], [2.13, 7.28, 19.45], [3.61, 6.32, 20.3], [1.27, 9.1, 20.3], [4.67, 7.75, 20.76], [0.2, 10.53, 20.76], [2.83, 5.89, 21.96], [2.05, 8.67, 21.96], [1.3, 6.79, 23.19], [3.58, 9.56, 23.19], [2.05, 10.46, 24.43], [2.83, 7.68, 24.43], [0.2, 8.6, 25.63], [4.67, 5.82, 25.63], [1.24, 10.04, 26.06], [3.6, 7.23, 26.07], [2.15, 6.26, 26.92], [2.7, 9.05, 26.97], [0.28, 10.23, 28.04], [4.57, 7.45, 27.98], [1.1, 6.41, 28.83], [3.67, 9.25, 28.76], [2.28, 7.81, 29.4], [2.58, 10.62, 29.34], [0.36, 6.09, 30.43], [4.38, 8.75, 30.48], [1.16, 9.7, 31.29], [1.0, 11.81, 6.55], [1.97, 15.67, 7.32], [2.61, 12.8, 7.44], [0.11, 13.91, 8.49], [4.8, 0.15, 8.4], [1.27, 15.25, 8.96], [3.53, 12.56, 8.99], [2.19, 11.49, 9.89], [2.71, 14.28, 9.86], [0.25, 15.5, 10.86], [4.6, 12.7, 10.92], [1.17, 11.73, 11.76], [3.71, 14.5, 11.76], [2.24, 13.15, 12.22], [2.64, 15.93, 12.22], [0.39, 11.29, 13.42], [4.49, 14.07, 13.42], [3.74, 12.19, 14.65], [1.14, 14.96, 14.65], [4.49, 15.86, 15.89], [0.39, 13.08, 15.89], [2.64, 14.0, 17.09], [2.24, 11.22, 17.09], [3.71, 15.43, 17.55], [1.17, 12.65, 17.55], [4.57, 11.7, 18.4], [0.31, 14.47, 18.4], [2.75, 15.61, 19.45], [2.13, 12.83, 19.45], [3.61, 11.88, 20.3], [1.27, 14.65, 20.3], [4.67, 13.3, 20.76], [0.2, 16.08, 20.76], [2.83, 11.44, 21.96], [2.05, 14.22, 21.96], [1.3, 12.34, 23.19], [3.58, 15.11, 23.19], [2.05, 16.01, 24.43], [2.83, 13.23, 24.43], [0.2, 14.15, 25.63], [4.67, 11.37, 25.63], [1.28, 15.59, 26.08], [3.61, 12.84, 26.08], [2.15, 11.86, 26.99], [2.74, 14.6, 26.99], [0.27, 15.77, 27.97], [4.61, 13.01, 28.04], [1.22, 12.07, 28.86], [3.78, 14.79, 28.87], [2.32, 13.43, 29.39], [2.55, 16.12, 29.38], [0.48, 11.6, 30.61], [4.7, 14.43, 30.55], [1.37, 15.73, 31.25], [0.2, 9.84, 54.89], [2.64, 8.46, 54.39], [2.64, 11.24, 52.11], [0.2, 9.86, 49.96], [2.65, 8.48, 49.09], [0.21, 9.85, 47.07], [2.64, 8.47, 46.2], [2.64, 11.25, 44.04], [0.2, 9.86, 41.87], [2.65, 8.48, 41.01], [0.21, 9.85, 38.98], [2.64, 8.47, 38.12], [2.59, 11.33, 36.05], [0.09, 10.12, 34.04], [2.62, 8.64, 33.54], [2.64, 5.68, 54.89], [0.2, 4.3, 54.39], [0.21, 7.08, 52.11], [2.64, 5.7, 49.96], [0.21, 4.32, 49.09], [2.64, 5.69, 47.07], [0.21, 4.31, 46.2], [0.21, 7.08, 44.04], [2.64, 5.7, 41.87], [0.21, 4.32, 41.01], [2.64, 5.69, 38.98], [0.21, 4.31, 38.12], [0.18, 7.03, 35.84], [2.61, 5.87, 33.48], [3.45, 6.78, 30.79], [0.2, 1.52, 54.89], [2.64, 0.14, 54.39], [2.64, 2.92, 52.11], [0.2, 1.54, 49.96], [2.65, 0.15, 49.09], [0.21, 1.53, 47.07], [2.64, 0.15, 46.2], [2.64, 2.92, 44.04], [0.2, 1.54, 41.87], [2.65, 0.15, 41.01], [0.21, 1.53, 38.98], [2.64, 0.15, 38.12], [2.72, 3.06, 35.88], [0.35, 1.52, 33.89], [2.84, 0.09, 33.46], [2.64, 14.01, 54.89], [0.2, 12.63, 54.39], [0.21, 15.4, 52.11], [2.64, 14.02, 49.96], [0.21, 12.64, 49.09], [2.64, 14.02, 47.07], [0.21, 12.64, 46.2], [0.21, 15.41, 44.04], [2.64, 14.02, 41.87], [0.21, 12.64, 41.01], [2.64, 14.02, 38.98], [0.21, 12.64, 38.12], [0.24, 15.28, 35.89], [2.58, 13.86, 33.69], [4.76, 12.9, 32.03]], "relaxed_positions_A": [[1.0, 0.71, 6.55], [1.97, 4.57, 7.32], [2.61, 1.7, 7.44], [0.11, 2.81, 8.49], [4.8, 5.7, 8.4], [1.27, 4.15, 8.96], [3.53, 1.46, 8.99], [2.19, 0.39, 9.89], [2.71, 3.18, 9.86], [0.25, 4.39, 10.86], [4.6, 1.6, 10.92], [1.17, 0.62, 11.76], [3.71, 3.4, 11.76], [2.24, 2.05, 12.22], [2.64, 4.83, 12.22], [0.39, 0.19, 13.42], [4.49, 2.97, 13.42], [3.74, 1.09, 14.65], [1.14, 3.86, 14.65], [4.49, 4.76, 15.89], [0.39, 1.98, 15.89], [2.64, 2.9, 17.09], [2.24, 0.12, 17.09], [3.71, 4.33, 17.55], [1.17, 1.55, 17.55], [4.57, 0.59, 18.4], [0.31, 3.37, 18.4], [2.75, 4.51, 19.45], [2.13, 1.73, 19.45], [3.61, 0.77, 20.3], [1.27, 3.55, 20.3], [4.67, 2.2, 20.76], [0.2, 4.98, 20.76], [2.83, 0.34, 21.96], [2.05, 3.12, 21.96], [1.3, 1.24, 23.19], [3.58, 4.01, 23.19], [2.05, 4.91, 24.43], [2.83, 2.13, 24.43], [0.2, 3.05, 25.63], [4.67, 0.27, 25.63], [1.3, 4.47, 26.1], [3.63, 1.73, 26.07], [2.15, 0.71, 26.93], [2.73, 3.52, 26.93], [0.34, 4.65, 28.0], [4.56, 1.95, 27.96], [1.15, 1.0, 28.74], [3.73, 3.69, 28.97], [2.24, 2.38, 29.31], [2.71, 5.2, 29.44], [0.28, 0.56, 30.28], [4.52, 3.39, 30.55], [1.33, 3.38, 31.93], [1.0, 6.26, 6.55], [1.97, 10.12, 7.32], [2.61, 7.25, 7.44], [0.11, 8.36, 8.49], [4.8, 11.25, 8.4], [1.27, 9.7, 8.96], [3.53, 7.01, 8.99], [2.19, 5.94, 9.89], [2.71, 8.73, 9.86], [0.25, 9.94, 10.86], [4.6, 7.15, 10.92], [1.17, 6.17, 11.76], [3.71, 8.95, 11.76], [2.24, 7.6, 12.22], [2.64, 10.38, 12.22], [0.39, 5.74, 13.42], [4.49, 8.52, 13.42], [3.74, 6.64, 14.65], [1.14, 9.41, 14.65], [4.49, 10.31, 15.89], [0.39, 7.53, 15.89], [2.64, 8.45, 17.09], [2.24, 5.67, 17.09], [3.71, 9.88, 17.55], [1.17, 7.1, 17.55], [4.57, 6.14, 18.4], [0.31, 8.92, 18.4], [2.75, 10.06, 19.45], [2.13, 7.28, 19.45], [3.61, 6.32, 20.3], [1.27, 9.1, 20.3], [4.67, 7.75, 20.76], [0.2, 10.53, 20.76], [2.83, 5.89, 21.96], [2.05, 8.67, 21.96], [1.3, 6.79, 23.19], [3.58, 9.56, 23.19], [2.05, 10.46, 24.43], [2.83, 7.68, 24.43], [0.2, 8.6, 25.63], [4.67, 5.82, 25.63], [1.24, 10.03, 26.08], [3.6, 7.22, 26.09], [2.15, 6.26, 26.92], [2.7, 9.05, 26.97], [0.28, 10.23, 28.02], [4.58, 7.46, 27.95], [1.1, 6.4, 28.84], [3.68, 9.23, 28.8], [2.31, 7.78, 29.4], [2.58, 10.63, 29.31], [0.33, 6.11, 30.42], [4.42, 8.76, 30.48], [1.12, 9.72, 31.45], [1.0, 11.81, 6.55], [1.97, 15.67, 7.32], [2.61, 12.8, 7.44], [0.11, 13.91, 8.49], [4.8, 0.15, 8.4], [1.27, 15.25, 8.96], [3.53, 12.56, 8.99], [2.19, 11.49, 9.89], [2.71, 14.28, 9.86], [0.25, 15.5, 10.86], [4.6, 12.7, 10.92], [1.17, 11.73, 11.76], [3.71, 14.5, 11.76], [2.24, 13.15, 12.22], [2.64, 15.93, 12.22], [0.39, 11.29, 13.42], [4.49, 14.07, 13.42], [3.74, 12.19, 14.65], [1.14, 14.96, 14.65], [4.49, 15.86, 15.89], [0.39, 13.08, 15.89], [2.64, 14.0, 17.09], [2.24, 11.22, 17.09], [3.71, 15.43, 17.55], [1.17, 12.65, 17.55], [4.57, 11.7, 18.4], [0.31, 14.47, 18.4], [2.75, 15.61, 19.45], [2.13, 12.83, 19.45], [3.61, 11.88, 20.3], [1.27, 14.65, 20.3], [4.67, 13.3, 20.76], [0.2, 16.08, 20.76], [2.83, 11.44, 21.96], [2.05, 14.22, 21.96], [1.3, 12.34, 23.19], [3.58, 15.11, 23.19], [2.05, 16.01, 24.43], [2.83, 13.23, 24.43], [0.2, 14.15, 25.63], [4.67, 11.37, 25.63], [1.29, 15.57, 26.09], [3.61, 12.82, 26.1], [2.15, 11.86, 26.98], [2.75, 14.61, 26.97], [0.27, 15.76, 27.96], [4.6, 13.0, 28.03], [1.21, 12.04, 28.89], [3.77, 14.79, 28.88], [2.31, 13.42, 29.37], [2.55, 16.12, 29.37], [0.46, 11.6, 30.62], [4.68, 14.45, 30.55], [1.33, 15.77, 31.34], [0.15, 9.7, 54.97], [2.59, 8.32, 54.48], [2.59, 11.1, 52.19], [0.15, 9.71, 50.04], [2.59, 8.33, 49.17], [0.15, 9.71, 47.15], [2.59, 8.33, 46.28], [2.59, 11.1, 44.12], [0.15, 9.71, 41.96], [2.59, 8.33, 41.09], [0.15, 9.71, 39.07], [2.59, 8.33, 38.2], [2.54, 11.19, 36.17], [0.02, 9.93, 34.11], [2.54, 8.46, 33.61], [2.59, 5.54, 54.97], [0.15, 4.16, 54.48], [0.15, 6.93, 52.19], [2.59, 5.55, 50.04], [0.15, 4.17, 49.17], [2.59, 5.54, 47.15], [0.15, 4.16, 46.28], [0.15, 6.94, 44.12], [2.59, 5.55, 41.96], [0.15, 4.17, 41.09], [2.59, 5.54, 39.07], [0.15, 4.16, 38.2], [0.16, 6.87, 35.95], [2.62, 5.71, 33.53], [3.42, 6.73, 30.85], [0.15, 1.37, 54.97], [2.59, -0.01, 54.48], [2.59, 2.77, 52.19], [0.15, 1.39, 50.04], [2.59, 0.01, 49.17], [0.15, 1.38, 47.15], [2.59, 0.0, 46.28], [2.59, 2.78, 44.12], [0.15, 1.39, 41.96], [2.59, 0.01, 41.09], [0.15, 1.38, 39.07], [2.59, 0.0, 38.2], [2.65, 2.9, 35.99], [0.28, 1.33, 33.95], [2.78, -0.1, 33.59], [2.59, 13.86, 54.97], [0.15, 12.48, 54.48], [0.15, 15.26, 52.19], [2.59, 13.88, 50.04], [0.15, 12.49, 49.17], [2.59, 13.87, 47.15], [0.15, 12.49, 46.28], [0.15, 15.26, 44.12], [2.59, 13.88, 41.96], [0.15, 12.49, 41.09], [2.59, 13.87, 39.07], [0.15, 12.49, 38.2], [0.18, 15.14, 36.03], [2.45, 13.69, 33.69], [4.72, 12.96, 32.01]], "largest_force_eV_per_A": 0.078}, "notes_on_the_results": {"warnings": ["SnNb₂O₆'s bare levels, and so the dipole, are those of its partly filled plane, and may be far from a real surface's. So may the line-up, where the crystals hardly bond.", "The joined cell has rearranged, moving an atom of Mg in BaMg₂Sb₂ by 3.7 Å, and another search could end elsewhere.", "The crystals have begun to react or mix, and the values include that. These atoms have lost at least half of their shortest bonds to their own crystal, and are bonded to the other: 1 Sn of SnNb₂O₆ (from O to Sb) and 1 Mg of BaMg₂Sb₂ (from Sb to O)."]}, "run_times": ["structure search with the learned potential PET-MAD and D3 (222 atoms): 823 s on 16 vCPUs (AMD EPYC).", "r²SCAN+rVV10 potentials and edges of a bulk crystal in our DFT code, 2 runs (5 to 18 atoms): 6 to 25 s each on 16 vCPUs (AMD EPYC, Intel Xeon).", "HSE06 band edges of a bulk crystal in our DFT code (18 atoms): 12 s on 60 vCPUs (AMD EPYC).", "HSE06 band edges of a bulk crystal in our DFT code (5 atoms): 8 s on 16 vCPUs (AMD EPYC).", "r²SCAN+rVV10 relaxation of a slab in our DFT code, 3 runs (60 to 222 atoms): 71 to 1,765 s each on 16 vCPUs (AMD EPYC, Intel Xeon).", "r²SCAN+rVV10 single point of a slab in our DFT code, 3 runs (60 to 222 atoms): 57 to 629 s each on 16 vCPUs (AMD EPYC, Intel Xeon)."]}